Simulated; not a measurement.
{"formula": "AcCrPoO6", "space_group": "P-31c", "property": "band gap", "method": {"name": "HSE06, without phonons or spin–orbit coupling, but for the values that name the coupling", "program": "dft", "known_error": "In our tests on 44 magnetic insulators of 3d metals, HSE06 missed the measured gap, mostly an edge of absorption, by 0.7 eV on average, and was usually too wide."}, "notes": ["Whether the gap is direct is judged in the zone of the magnetic cell, which is twice as large as the crystal's primitive cell and folds its bands.", "That is with the moments along c, and is only an estimate, since a magnet's band edges may be other states in the two methods.", "The remaining notes are on the crystal's structure and ground state.", "Nearly all the compounds of Po from which the hull is built are copies of like elements' compounds, so a missing competing phase is likelier than usual.", "r²SCAN can choose the wrong magnetic order, or give one to a crystal that really has none."], "caution": "The crystal's structure or ground state is in some doubt; see the notes after the results.", "structure": {"cell": {"a": 5.327, "c": 10.792}, "sites": [["Cr", "2c", "1/3", "2/3", 0.25], ["Ac", "2b", 0, 0, 0], ["Po", "2d", "2/3", "1/3", 0.25], ["O", "12i", -0.0163, 0.3649, 0.6462]], "relaxed_in": "r²SCAN", "starting_structure": "a guess, made by putting other elements into another crystal's structure, with its cell estimated from like compounds, by learned potentials and a fit to DFT's volumes"}, "values": {"band_gap_eV": 2.0, "gap_type": "indirect", "least_direct_gap_eV": 2.06, "band_gap_with_spin_orbit_eV": 2.02}, "ground_state": {"method": "r²SCAN", "program": "dft", "energy_above_hull_meV_per_atom": 143, "band_gap_eV": 0.78, "band_gap_with_spin_orbit_eV": 0.79, "magnetic_order": "antiferromagnetic"}, "notes_on_the_results": {"notes": ["The gap with spin–orbit coupling is HSE06's, plus the 0.02 eV that the coupling adds to the gap in r²SCAN on this structure.", "The coupling changes the ground state's gap by at most a third, and on average narrows its direct gaps by under a third of the least one, so the bands are taken not to be inverted by it.", "The remaining notes are on the crystal's structure and ground state.", "A non-collinear magnetic order, of which none was calculated, is likely to be lower.", "The ground state's band edges weren't searched for again with spin–orbit coupling, so its gap with that may be too wide."]}, "run_times": {"this_property": ["HSE06 single point with band energies (36 atoms, 8 k-points, bands at 1 k-point, spin-polarised): 72 s on 32 vCPUs (Intel Xeon)."]}}